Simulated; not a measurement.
{"formula": "K2TiAt6", "space_group": "Fm-3m", "property": "Bader charges", "method": {"name": "r²SCAN+rVV10, with Bader's analysis of the density", "program": "our DFT code", "known_error": "In our tests on over 100 crystals, our DFT code's and VASP's mean charges of an element differed by 0.01 e in the median, and by about 0.3 e at most, in perchlorates, where our DFT code's match a calculation with all the electrons."}, "notes": ["A Bader charge is not an oxidation state: in a salt it's usually smaller, and in an alloy it also counts how the atoms share the space.", "Our own script averages the atoms' charges, and gives any maximum of the density on a bond between two like atoms of a non-metal or metalloid to those atoms.", "The values leave out spin–orbit coupling.", "The remaining notes are on the crystal's structure and ground state.", "Nearly all the compounds of At from which the hull is built are copies of like elements' compounds, so a missing competing phase is likelier than usual.", "Spin–orbit coupling, left out unless a result names it, is strong in At. In our r²SCAN tests it raised four astatides' formation energies by 0.2 eV per At atom, lowered KAtF₄'s by as much, and narrowed the astatides' gaps by up to 0.9 eV.", "The ground state's two gaps alone don't show whether spin–orbit coupling has inverted the bands.", "With spin–orbit coupling a gap in r²SCAN+rVV10 is usually too narrow, unless the bands are inverted, so it needn't be nearer the real one than the gap without."], "caution": "The crystal's structure or ground state is in some doubt; see the notes after the results.", "structure": {"cell": {"a": 11.522}, "sites": [["K", "8c", 0.25, 0.25, 0.25], ["Ti", "4a", 0, 0, 0], ["At", "24e", 0.2472, 0, 0]], "relaxed_in": "r²SCAN+rVV10", "starting_structure": "a guess, made by putting other elements into another crystal's structure, with its cell estimated from like compounds, by learned potentials and a fit to DFT's volumes"}, "values": {"mean_charges_e": {"K": 0.87, "Ti": 1.62, "At": -0.56}, "mean_basin_volumes_Å3": {"K": 25.8, "Ti": 11.3, "At": 53.2}}, "ground_state": {"method": "r²SCAN+rVV10", "program": "our DFT code", "energy_above_hull_meV_per_atom": 31, "magnetic_order": "none"}, "notes_on_the_results": {"notes": ["The remaining notes are on the crystal's structure and ground state.", "At its size, the gap in r²SCAN+rVV10 is typically 20 to 40% too narrow, by our tests, and can be under half the real one."]}, "run_times": {"this_property": ["Our DFT code, r²SCAN+rVV10 single point with Bader charges (9 atoms, 5×5×5 k-mesh): 34 s on 4 vCPUs (Intel Xeon)."]}}